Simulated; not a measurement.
{"formula": "MnTa2S5", "space_group": "Cmcm", "property": "orbital make-up of the electronic states", "method": {"name": "r²SCAN+rVV10, with Löwdin's projections of the states", "program": "our DFT code", "known_error": "In our tests on 61 crystals, our DFT code and VASP agreed within 0.05 eV on a centre and 1 point on a share nine times in ten, but another choice of orbitals often changes a share by 10 to 60% of itself, and typically moves a centre by 0.1 eV, or by 0.3 for an early metal's d and 0.7 for a metal's p."}, "notes": ["Our DFT code projects the states on free atoms' orbitals, made orthogonal by Löwdin's method, and our own script averages over energy, so counts and shares are approximate.", "A shell's centre is the mean energy of the middle 80% of its filled states, over all its element's atoms, and its marks are the means around their 10% and 90% points. Its count includes its share of the bonds, so a formally empty shell has one too.", "Energies are from the Fermi level, and states are counted down to −12 eV, or −17 for Ta 5d and S 3p. A shell may have gaps between its marks, so its centre is a mean and needn't be a level. Weight in a distant band can pull a mark far out, and the centre too.", "Densities of states are of both spins, and are converged to about 5%, except beside narrow peaks and in dips. Those at the Fermi level are averaged over about 0.1 eV, so beside a steep edge they take in its tail.", "The rest of the states lies in shells that aren't named, such as most elements' outer s, or in no orbital, as between the atoms. Most metals' empty p shells aren't projected on, so their neighbours' counts and shares take in part of that weight.", "These states are calculated without spin–orbit coupling, which would split Ta 5d.", "The remaining notes are on the crystal's structure and ground state.", "r²SCAN+rVV10 can give a metal moments that are too large, or that the real one lacks, and can choose the wrong order."], "caution": "The crystal's structure or ground state is in some doubt; see the notes after the results.", "values": {"filled_shells": {"Mn 3d": {"electrons_per_atom": 5.6, "centre_eV": -2.58, "lower_mark_eV": -5.0, "upper_mark_eV": -0.7}, "Ta 5d": {"electrons_per_atom": 3.8, "centre_eV": null, "lower_mark_eV": null, "upper_mark_eV": -0.7}, "S 3p": {"electrons_per_atom": 4.5, "centre_eV": -3.89, "lower_mark_eV": -5.9, "upper_mark_eV": -1.6}}, "states_at_the_fermi_level_per_eV_per_atom": 0.18, "mean_states_per_eV_per_atom_in_ranges_from_the_fermi_level": {"−1.5 to 0 eV": 0.42, "−0.3 to 0 eV": 0.37, "0 to 0.3 eV": 0.19, "0 to 1.5 eV": 0.37}, "shares_at_the_fermi_level_percent": {"Ta 5d": 45, "Mn 3d": 25, "S 3p": 23, "the rest": 7}, "states_at_the_fermi_level_per_eV_per_atom_of_its_element": {"Mn 3d": 0.36, "Ta 5d": 0.32, "S 3p": 0.067}}, "structure": {"cell": {"a": 3.416, "b": 12.658, "c": 15.209}, "sites": [["Mn", "4c", 0, 0.1616, 0.25], ["Ta", "8f", 0, 0.2883, 0.6016], ["S", "4c", 0, 0.7854, 0.25], ["S", "8f", 0, 0.0738, 0.12], ["S", "8f", 0, 0.3437, 0.0578]], "relaxed_in": "r²SCAN+rVV10", "starting_structure": "a guess, made by putting other elements into another crystal's structure, and relaxing or resizing it with learned potentials"}, "ground_state": {"method": "r²SCAN+rVV10", "program": "our DFT code", "energy_above_hull_meV_per_atom": 132, "magnetic_order": "antiferromagnetic"}, "notes_on_the_results": {"notes": ["Part of Ta 5d lies far down, among the s bands, which pull its lower mark down to −10.4 eV, and can pull its centre too, which comes out at −4.11 eV, so neither is given as a value.", "Within 1.5 eV of the Fermi level the density of states, per eV and atom and averaged over about 0.1 eV, is highest (0.64) at −1.45 eV. Within 1.5 eV of the Fermi level it is lowest (0.16) at +0.05 eV.", "The remaining notes are on the crystal's structure and ground state.", "Against the structure on which the magnetic orders were first compared, the lowest one's relaxation shifts atoms by up to 0.11 Å.", "The ground state's bands, in r²SCAN+rVV10, touch or overlap only slightly, and that functional can close a real gap."]}, "run_times": {"this_property": ["Our DFT code, r²SCAN+rVV10 single point with density of states (32 atoms, 108 k-points, 550-point k-mesh for the density of states, spin-polarised): 4.6 min on 16 vCPUs (AMD EPYC)."]}}